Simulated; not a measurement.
{"series": "Pairs of Zr on a site of La with a defect on a site of La in hexagonal La2O3, at the charge +2", "what_changes": "the partner", "about": "These values are gathered from the members' own records, and the series may have further members that aren't given here. A pair of members is compared in the methods that have both. The methods disagree on it if two put it in opposite orders, each by more than any stated margin, and it's otherwise too close to tell if one is within that margin. Signs are counted likewise. A percentage is null where the mean size is within the margin. Agreement between methods doesn't show that they're right.", "quantities": [{"quantity": "the relaxation volume with the Fermi level tied to the conduction band's edge, in Å³", "methods_and_checks": ["Plane-wave PAW DFT, from supercells' stresses, with each method on its own lattice. Against measurements, and as a share of their mean size, HSE06 missed the volumes of 12 dopants in Si, Ge, GaAs and diamond by 20% on average, the pressure shifts of 16 levels in Si, Ge, GaAs and InP by 19%, and the traceless dipoles of 6 defects in Si and diamond by 26%, with every clear sign right. Most of those levels' shifts are largely the band's own. No other host was checked, and so no oxide or nitride."], "members": [{"member": "Ge on a site of La", "HSE06": -2.6, "DD-r²SCAN": -5.3, "r²SCAN": -4.8}, {"member": "Hf on a site of La", "HSE06": -6.6, "DD-r²SCAN": -8.9, "r²SCAN": -8.4}, {"member": "Si on a site of La", "note": "This volume depends on the supercell, as a larger one changed it by -0.9 Å³ in r²SCAN, or 6% of the host's volume per atom."}]}]}